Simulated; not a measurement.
{"material": "P-4m2 Ga₂AsP(100) [zincblende (110)] on Pm-3m BaSnO₃(100)", "family": "junctions of semiconductors and insulators", "design": {"substrate": "BaSnO3", "film": "Ga2AsP", "fit": 1}, "method": "One abrupt interface between two stoichiometric slabs in vacuum, at 0 K, with the film strained to the substrate. Indices are on the axes of each space group's standard setting. Each crystal was relaxed beforehand in r²SCAN+rVV10 in VASP. The learned potential PET-MAD ranked its faces and endings, and with D3 chose the arrangement, and but for magnetic metals and some other magnets set the film's thinning and inner displacements and each slab's far face, which DFT holds as they are. r²SCAN+rVV10 in our DFT code (PAW, 480 eV, dipole correction) relaxed up to 6 Å on each side of the interface, and the same atoms of each slab alone, for up to three pairs of endings. The values are those of the pair with the highest work of separation less the cost of its two cuts, which is the potential's less what the bare slabs gain in DFT. Band edges are those of the unstrained bulk crystals in HSE06, plus any spin–orbit shift from r²SCAN in VASP, lined up by the atoms' potentials in each slab's middle, and followed to the interface along any field there.", "check_against_measurements": {"summary": "The valence offsets were compared with published measurements on 103 pairs, whatever face was measured, and the conduction offsets on 40, many of them derived from measured gaps. They were 0.91 and 0.93 eV off (root mean square). Half of the valence offsets were within 0.38 eV, but 19 missed by over 1 eV, and the worst by 3.9 eV. Sorted afterwards, those with a face that is said to be made neutral by a partly filled plane, or with a warning of a field, did no better than predicting no change, and those with a gap of over 6 eV were about 1.2 eV off. The work and the dipole are unchecked. About a fifth of the library was added after this comparison: most of its magnets, ordered alloys and semimetals, every crystal of over 24 atoms, and those with Pr, Nd or a noble gas.", "properties": {"valence offset": {"bar": "missed, with a mean error in a change of 0.92 eV, against a bar of 0.35 and 1.76 for predicting no change", "least_change_taken_as_resolved": "0.95 eV"}, "conduction offset": {"bar": "missed, with a mean error in a change of 0.70 eV, against a bar of 0.35 and 1.42 for predicting no change", "least_change_taken_as_resolved": "0.95 eV"}}}, "warnings": ["Under this face, Ga₂AsP's ordered cell has planes with unlike shares of As and P, where a random alloy's are alike. So its bare levels and the values belong to this ordering and ending, and needn't be the alloy's.", "Ga₂AsP is a small ordered cell, which stands for a crystal whose mixed atoms are usually disordered. Its gap and band edges may differ from a random one's by a few tenths of an eV.", "Nothing tests how far the two crystals would react in time, or whether this interface could be grown. Other faces, endings or oxygen contents can give very different values."], "caution": "Some of these results are doubtful; see the notes after them.", "substrate": {"formula": "BaSnO3", "space_group": "Pm-3m", "lattice_lengths_A": [4.123, 4.123, 4.123], "face": "(100)", "cells_in_the_ending": 1, "outer_planes_before_relaxing": "SnO₂, BaO at 2.1 Å", "on_the_relaxed_bare_face": "each element's outermost atom lies at a depth of 0.0 Å for O, 0.0 Å for Sn and 2.0 Å for Ba", "hse06_gap_eV": 2.58, "r2scan_rvv10_gap_without_spin_orbit_coupling_eV": 1.63, "spin_orbit_coupling_included": true, "bare_ionisation_energy_eV": 6.91, "bare_electron_affinity_eV": 4.33}, "film": {"formula": "Ga2AsP", "space_group": "P-4m2", "lattice_lengths_A": [3.912, 3.912, 5.561], "face": "(100)", "cells_in_the_ending": 1, "outer_planes_before_relaxing": "GaP, GaAs at 2.0 Å", "on_the_relaxed_bare_face": "each element's outermost atom lies at a depth of 0.0 Å for P, 0.5 Å for Ga and 2.0 Å for As", "note": "The lattice lengths are the unstrained crystal's, and the bare levels the strained film's.", "hse06_gap_eV": 1.76, "r2scan_rvv10_gap_without_spin_orbit_coupling_eV": 1.45, "spin_orbit_coupling_included": true, "bare_ionisation_energy_eV": 5.47, "bare_electron_affinity_eV": 3.71}, "fit": "3 cells of Ga₂AsP(100) on 4 of BaSnO₃(100), with [001] along [011], in 68.0 Å² and 172 atoms; the film is strained by +4.9% and −0.6% in the plane and −1.4% along its normal", "values": {"valence_offset_eV": 2.42, "conduction_offset_eV": 1.6, "work_of_separation_J_per_m2": 1.15, "shortest_distance_across_A": 1.9, "interface_dipole_eV": 0.98, "alignment": "staggered (type II), with the lower conduction edge in BaSnO₃ and the higher valence edge in Ga₂AsP"}, "standard_errors": {"valence_offset_eV": 0.2, "conduction_offset_eV": 0.2, "interface_dipole_eV": 0.2}, "definitions": {"valence_offset_eV": "The film's valence edge less the substrate's.", "conduction_offset_eV": "The film's conduction edge less the substrate's.", "work_of_separation_J_per_m2": "The energy to part the interface into two relaxed slabs, with the film still strained.", "shortest_distance_across_A": "The shortest distance between an atom of the substrate and one of the film.", "interface_dipole_eV": "How far joining raises the film's levels against the substrate's, from where a common vacuum level puts them.", "standard_errors": "Rough allowances for tied endings, a field in a slab, charge in r²SCAN's bands or a semimetal's gap on the k-mesh. They aren't statistical, and leave out the method's own error."}, "search": ["the learned potential PET-MAD, with D3's dispersion, relaxed 32 placings of 4 pairs of endings, and has a work of separation of 1.17 J/m² for this one", "BaSnO₃ ends, before relaxing and in one cell of its face, in SnO₂, BaO at 2.1 Å", "Ga₂AsP ends, before relaxing and in one cell of its face, in GaP, GaAs at 2.0 Å", "Ga₂AsP's indices are on its ordered cell's axes, and its (100) is the (110) face of its parent zincblende"], "other_endings": ["in the same DFT with Ga₂AsP ending in GaAs, GaP at 2.0 Å, which ranks 0.14 J/m² behind: valence offset +2.34 eV, conduction offset +1.52 eV, dipole +0.87 eV and work of separation 1.01 J/m², with a bare ionisation energy of 5.44 eV for Ga₂AsP and Ga–O nearest across (its joined cell's furthest atom, of O, moved 0.90 Å; less sure, for charge in r²SCAN's own bands and the start of a reaction or of mixing)", "in the same DFT with BaSnO₃ ending in BaO, SnO₂ at 2.1 Å, which ranks 0.64 J/m² behind: valence offset +2.08 eV, conduction offset +1.25 eV, dipole +2.62 eV and work of separation 0.51 J/m², with a bare ionisation energy of 4.93 eV for BaSnO₃ and Ga–O nearest across (its joined cell's furthest atom, of O, moved 0.88 Å; less sure, for the start of a reaction or of mixing)"], "bonding": "shortest distance across 1.90 Å (Ga–O, the film's atom first); contacts within 1.17 times their covalent radii and 0.7 Å of both atoms' shortest: Ga–O 4.4 per nm² at 1.90–1.92 Å, P–Sn 2.9 per nm² at 2.53–2.60 Å", "structure": {"cell_A": [[4.123, 4.123, 0.0], [-8.247, 8.247, 0.0], [0.0, 0.0, 56.0]], "symbols": "Ba O Sn O O Ba O Sn O O Ba O Sn O O Ba O Sn O O Ba O Sn O O Ba O Sn O O Ba O Sn O O Ba O Sn O O Ba O Sn O O Ba O Sn O O Ba O Sn O O Ba O Sn O O Ba O Sn O O Ba O Sn O O Ba O Sn O O Ba O Sn O O Ba O Sn O O Ba O Sn O O Ba O Sn O O Ba O Sn O O Ga As Ga P Ga As Ga P Ga As Ga P Ga As Ga P Ga As Ga P Ga As Ga P Ga As Ga P Ga As Ga P Ga As Ga P Ga As Ga P Ga As Ga P Ga As Ga P Ga As Ga P Ga As Ga P Ga As Ga P Ga As Ga P Ga As Ga P Ga As Ga P", "substrate_atoms": 100, "positions_from_the_learned_potential_A": [[-4.12, 4.12, 6.96], [-2.06, 6.18, 6.84], [-2.06, 6.18, 8.87], [-4.12, 6.18, 8.9], [-2.06, 4.12, 8.9], [-0.0, 8.24, 10.97], [-2.06, 6.19, 10.95], [-2.06, 6.18, 13.01], [-4.12, 6.18, 13.01], [-2.06, 4.12, 13.01], [-4.12, 4.12, 15.07], [-2.06, 6.18, 15.07], [-2.06, 6.18, 17.13], [-4.12, 6.18, 17.13], [-2.06, 4.12, 17.13], [-4.12, 4.12, 19.19], [-2.06, 6.18, 19.19], [-2.06, 6.17, 21.24], [-4.12, 6.19, 21.21], [-2.05, 4.11, 21.19], [-4.08, 4.09, 23.26], [-2.08, 5.97, 23.3], [-2.11, 6.31, 25.33], [-4.11, 6.09, 25.11], [-2.28, 4.08, 26.01], [-4.12, 8.25, 6.96], [-2.06, 10.31, 6.84], [-2.06, 10.31, 8.87], [-4.12, 10.31, 8.9], [-2.06, 8.24, 8.9], [-4.13, 8.24, 10.97], [-2.06, 10.31, 10.95], [-6.18, 6.18, 13.01], [-4.12, 10.31, 13.01], [-2.06, 8.25, 13.01], [-4.12, 8.25, 15.07], [-6.18, 6.18, 15.07], [-6.18, 6.18, 17.13], [-4.12, 10.31, 17.13], [-2.06, 8.25, 17.13], [-4.12, 8.25, 19.19], [-6.18, 6.18, 19.19], [-6.18, 6.2, 21.22], [-4.15, 10.33, 21.31], [-2.06, 8.25, 21.32], [-4.13, 8.24, 23.22], [-6.16, 6.47, 23.22], [-2.0, 10.22, 25.18], [-4.0, 10.32, 25.11], [-2.08, 8.28, 24.88], [-8.25, 8.25, 6.96], [2.06, 2.06, 6.84], [-6.19, 10.31, 8.87], [0.0, 2.06, 8.9], [-6.18, 8.24, 8.9], [-4.13, 12.37, 10.97], [2.06, 2.06, 10.95], [2.06, 2.06, 13.01], [0.0, 2.06, 13.01], [-6.18, 8.25, 13.01], [0.0, 0.0, 15.07], [2.06, 2.06, 15.07], [2.06, 2.06, 17.13], [0.0, 2.06, 17.13], [-6.18, 8.25, 17.13], [0.0, 0.0, 19.19], [2.06, 2.06, 19.19], [-6.2, 10.3, 21.25], [0.0, 2.06, 21.28], [-6.19, 8.27, 21.17], [-0.03, 0.03, 23.32], [-6.33, 10.07, 23.52], [-5.95, 10.41, 25.5], [-0.21, 1.95, 26.04], [-5.94, 7.94, 25.99], [0.0, 4.12, 6.96], [2.06, 6.18, 6.84], [2.06, 6.18, 8.87], [0.0, 6.18, 8.9], [2.06, 4.12, 8.9], [-0.0, 4.12, 10.97], [2.06, 6.19, 10.95], [-2.06, 2.06, 13.01], [0.0, 6.18, 13.01], [2.06, 4.12, 13.01], [0.0, 4.12, 15.07], [-2.06, 2.06, 15.07], [-2.06, 2.06, 17.13], [0.0, 6.18, 17.13], [2.06, 4.12, 17.13], [0.0, 4.12, 19.19], [-2.06, 2.06, 19.19], [-2.05, 2.07, 21.27], [0.02, 6.15, 21.3], [2.06, 4.12, 21.41], [-0.01, 4.12, 23.33], [-1.93, 2.24, 23.46], [1.89, 6.11, 25.5], [-0.1, 6.17, 25.12], [2.01, 4.11, 25.13], [-1.47, 8.55, 48.44], [-3.36, 3.91, 49.16], [-2.39, 4.89, 47.11], [-2.77, 7.25, 46.98], [-1.76, 8.27, 45.05], [-3.44, 3.85, 45.1], [-2.4, 4.89, 43.14], [-2.78, 7.26, 43.14], [-1.77, 8.25, 41.21], [-3.46, 3.82, 41.21], [-2.4, 4.89, 39.29], [-2.78, 7.26, 39.28], [-1.77, 8.25, 37.35], [-3.46, 3.82, 37.36], [-2.4, 4.89, 35.43], [-2.78, 7.26, 35.42], [-1.77, 8.25, 33.49], [-3.46, 3.82, 33.5], [-2.42, 4.91, 31.55], [-2.76, 7.27, 31.54], [-1.74, 8.2, 29.54], [-3.44, 3.73, 29.67], [-2.14, 4.67, 27.83], [-2.8, 7.01, 27.78], [-4.22, 11.3, 48.44], [-6.11, 6.66, 49.16], [-5.14, 7.63, 47.11], [-5.52, 10.0, 46.98], [-4.51, 11.02, 45.05], [-6.19, 6.59, 45.1], [-5.15, 7.64, 43.14], [-5.53, 10.01, 43.14], [-4.52, 11.0, 41.21], [-6.21, 6.57, 41.21], [-5.15, 7.64, 39.29], [-5.53, 10.01, 39.28], [-4.52, 11.0, 37.35], [-6.21, 6.57, 37.36], [-5.15, 7.64, 35.43], [-5.53, 10.01, 35.42], [-4.52, 11.0, 33.49], [-6.21, 6.57, 33.5], [-5.15, 7.6, 31.49], [-5.48, 10.0, 31.55], [-4.46, 11.13, 29.65], [-6.2, 6.53, 29.49], [-5.06, 7.82, 27.66], [-5.72, 10.05, 27.99], [1.28, 5.8, 48.44], [-0.61, 1.16, 49.16], [0.36, 2.14, 47.11], [-0.02, 4.5, 46.98], [0.99, 5.52, 45.05], [-0.69, 1.1, 45.1], [0.35, 2.15, 43.14], [-0.03, 4.51, 43.14], [0.98, 5.5, 41.21], [-0.71, 1.07, 41.21], [0.35, 2.15, 39.29], [-0.03, 4.51, 39.28], [0.98, 5.5, 37.35], [-0.71, 1.07, 37.36], [0.35, 2.15, 35.43], [-0.03, 4.51, 35.42], [0.98, 5.5, 33.49], [-0.71, 1.07, 33.5], [0.4, 2.13, 31.58], [-0.07, 4.46, 31.69], [0.95, 5.45, 29.85], [-0.77, 1.13, 29.72], [0.22, 2.36, 27.84], [0.21, 4.68, 27.85]], "relaxed_positions_A": [[-4.12, 4.12, 6.96], [-2.06, 6.18, 6.84], [-2.06, 6.18, 8.87], [-4.12, 6.18, 8.9], [-2.06, 4.12, 8.9], [-0.0, 8.24, 10.97], [-2.06, 6.19, 10.95], [-2.06, 6.18, 13.01], [-4.12, 6.18, 13.01], [-2.06, 4.12, 13.01], [-4.12, 4.12, 15.07], [-2.06, 6.18, 15.07], [-2.06, 6.18, 17.13], [-4.12, 6.18, 17.13], [-2.06, 4.12, 17.13], [-4.12, 4.12, 19.19], [-2.06, 6.18, 19.19], [-2.06, 6.17, 21.25], [-4.12, 6.19, 21.18], [-2.06, 4.1, 21.17], [-4.07, 4.09, 23.26], [-2.1, 5.99, 23.28], [-2.11, 6.34, 25.33], [-4.12, 6.08, 25.09], [-2.29, 4.04, 25.97], [-4.12, 8.25, 6.96], [-2.06, 10.31, 6.84], [-2.06, 10.31, 8.87], [-4.12, 10.31, 8.9], [-2.06, 8.24, 8.9], [-4.13, 8.24, 10.97], [-2.06, 10.31, 10.95], [-6.18, 6.18, 13.01], [-4.12, 10.31, 13.01], [-2.06, 8.25, 13.01], [-4.12, 8.25, 15.07], [-6.18, 6.18, 15.07], [-6.18, 6.18, 17.13], [-4.12, 10.31, 17.13], [-2.06, 8.25, 17.13], [-4.12, 8.25, 19.19], [-6.18, 6.18, 19.19], [-6.18, 6.2, 21.22], [-4.15, 10.33, 21.28], [-2.06, 8.25, 21.3], [-4.13, 8.24, 23.22], [-6.16, 6.47, 23.2], [-2.0, 10.23, 25.17], [-4.0, 10.33, 25.08], [-2.07, 8.29, 24.86], [-8.25, 8.25, 6.96], [2.06, 2.06, 6.84], [-6.19, 10.31, 8.87], [0.0, 2.06, 8.9], [-6.18, 8.24, 8.9], [-4.13, 12.37, 10.97], [2.06, 2.06, 10.95], [2.06, 2.06, 13.01], [0.0, 2.06, 13.01], [-6.18, 8.25, 13.01], [0.0, 0.0, 15.07], [2.06, 2.06, 15.07], [2.06, 2.06, 17.13], [0.0, 2.06, 17.13], [-6.18, 8.25, 17.13], [0.0, 0.0, 19.19], [2.06, 2.06, 19.19], [-6.2, 10.29, 21.27], [-0.0, 2.05, 21.26], [-6.19, 8.27, 21.13], [-0.03, 0.04, 23.32], [-6.31, 10.08, 23.46], [-5.96, 10.38, 25.47], [-0.19, 1.93, 25.98], [-5.93, 7.99, 25.9], [0.0, 4.12, 6.96], [2.06, 6.18, 6.84], [2.06, 6.18, 8.87], [0.0, 6.18, 8.9], [2.06, 4.12, 8.9], [-0.0, 4.12, 10.97], [2.06, 6.19, 10.95], [-2.06, 2.06, 13.01], [0.0, 6.18, 13.01], [2.06, 4.12, 13.01], [0.0, 4.12, 15.07], [-2.06, 2.06, 15.07], [-2.06, 2.06, 17.13], [0.0, 6.18, 17.13], [2.06, 4.12, 17.13], [0.0, 4.12, 19.19], [-2.06, 2.06, 19.19], [-2.06, 2.07, 21.29], [0.01, 6.15, 21.27], [2.05, 4.11, 21.38], [-0.03, 4.1, 23.34], [-1.95, 2.22, 23.43], [1.86, 6.07, 25.52], [-0.11, 6.16, 25.05], [2.01, 4.09, 25.07], [-1.42, 8.56, 48.38], [-3.31, 3.92, 49.11], [-2.34, 4.9, 47.05], [-2.73, 7.26, 46.92], [-1.71, 8.28, 44.99], [-3.39, 3.86, 45.05], [-2.35, 4.91, 43.09], [-2.73, 7.27, 43.09], [-1.72, 8.26, 41.16], [-3.41, 3.83, 41.16], [-2.35, 4.91, 39.23], [-2.73, 7.27, 39.23], [-1.72, 8.26, 37.3], [-3.41, 3.83, 37.3], [-2.35, 4.91, 35.37], [-2.73, 7.27, 35.37], [-1.72, 8.26, 33.44], [-3.41, 3.83, 33.44], [-2.38, 4.93, 31.51], [-2.72, 7.29, 31.48], [-1.7, 8.2, 29.49], [-3.4, 3.74, 29.63], [-2.12, 4.66, 27.79], [-2.8, 6.99, 27.75], [-4.17, 11.31, 48.38], [-6.06, 6.67, 49.11], [-5.09, 7.65, 47.05], [-5.48, 10.01, 46.92], [-4.46, 11.03, 44.99], [-6.14, 6.61, 45.05], [-5.1, 7.66, 43.09], [-5.48, 10.02, 43.09], [-4.47, 11.01, 41.16], [-6.16, 6.58, 41.16], [-5.1, 7.66, 39.23], [-5.48, 10.02, 39.23], [-4.47, 11.01, 37.3], [-6.16, 6.58, 37.3], [-5.1, 7.66, 35.37], [-5.48, 10.02, 35.37], [-4.47, 11.01, 33.44], [-6.16, 6.58, 33.44], [-5.1, 7.61, 31.43], [-5.45, 10.01, 31.49], [-4.42, 11.14, 29.62], [-6.17, 6.53, 29.41], [-5.06, 7.84, 27.59], [-5.71, 10.06, 27.96], [1.33, 5.81, 48.38], [-0.56, 1.17, 49.11], [0.41, 2.15, 47.05], [0.02, 4.51, 46.92], [1.04, 5.53, 44.99], [-0.64, 1.11, 45.05], [0.4, 2.16, 43.09], [0.02, 4.52, 43.09], [1.03, 5.51, 41.16], [-0.66, 1.08, 41.16], [0.4, 2.16, 39.23], [0.02, 4.52, 39.23], [1.03, 5.51, 37.3], [-0.66, 1.08, 37.3], [0.4, 2.16, 35.37], [0.02, 4.52, 35.37], [1.03, 5.51, 33.44], [-0.66, 1.08, 33.44], [0.44, 2.15, 31.54], [-0.04, 4.47, 31.64], [0.99, 5.46, 29.82], [-0.73, 1.15, 29.66], [0.24, 2.37, 27.79], [0.24, 4.71, 27.8]], "largest_force_eV_per_A": 0.054}, "notes_on_the_results": {"warnings": ["In r²SCAN's narrower gaps the two crystals' bands overlap, so charge that passes between them may make the offsets too small."]}, "run_times": ["structure search with the learned potential PET-MAD and D3 (172 atoms): 456 s on 16 vCPUs (Intel Xeon).", "r²SCAN+rVV10 potentials and edges of a bulk crystal in our DFT code, 2 runs (4 to 5 atoms): 7 to 8 s each on 16 vCPUs (AMD EPYC, Intel Xeon).", "HSE06 band edges of a bulk crystal in our DFT code, 2 runs (4 to 5 atoms): 6 s each on 16 vCPUs (AMD EPYC).", "r²SCAN+rVV10 relaxation of a slab in our DFT code, 7 runs (72 to 172 atoms): 58 to 1,365 s each on 16 vCPUs (AMD EPYC, Intel Xeon).", "r²SCAN+rVV10 single point of a slab in our DFT code, 7 runs (72 to 172 atoms): 36 to 279 s each on 16 vCPUs (AMD EPYC, Intel Xeon)."]}